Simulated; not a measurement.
{"material": "I-42d CaGeN₂(110) on R-3m GeSb₂Te₄(0001)", "family": "junctions of semiconductors and insulators", "design": {"substrate": "GeSb2Te4", "film": "CaGeN2", "fit": 1}, "method": "One abrupt interface between two stoichiometric slabs in vacuum, at 0 K, with the film strained to the substrate. Indices are on the axes of each space group's standard setting. Each crystal was relaxed beforehand in r²SCAN+rVV10 in VASP. The learned potential PET-MAD ranked its faces and endings, and with D3 chose the arrangement, and but for magnetic metals and some other magnets set the film's thinning and inner displacements and each slab's far face, which DFT holds as they are. r²SCAN+rVV10 in our DFT code (PAW, 480 eV, dipole correction) relaxed up to 6 Å on each side of the interface, and the same atoms of each slab alone, for up to three pairs of endings. The values are those of the pair with the highest work of separation less the cost of its two cuts, which is the potential's less what the bare slabs gain in DFT. Band edges are those of the unstrained bulk crystals in HSE06, plus any spin–orbit shift, lined up by the atoms' potentials in each slab's middle, and followed to the interface along any field there. The spin–orbit shifts of GeSb₂Te₄ are HSE06's own, on that build. They're how far the whole zone's edges move, against the mean potential, when the coupling is turned on. The spin–orbit shifts of CaGeN₂ are from r²SCAN in VASP.", "check_against_measurements": {"summary": "The valence offsets were compared with published measurements on 103 pairs, whatever face was measured, and the conduction offsets on 40, many of them derived from measured gaps. They were 0.91 and 0.93 eV off (root mean square). Half of the valence offsets were within 0.38 eV, but 19 missed by over 1 eV, and the worst by 3.9 eV. Sorted afterwards, those with a face that is said to be made neutral by a partly filled plane, or with a warning of a field, did no better than predicting no change, and those with a gap of over 6 eV were about 1.2 eV off. The work and the dipole are unchecked. About a fifth of the library was added after this comparison: most of its magnets, ordered alloys and semimetals, every crystal of over 24 atoms, and those with Pr, Nd or a noble gas.", "properties": {"valence offset": {"bar": "missed, with a mean error in a change of 0.92 eV, against a bar of 0.35 and 1.76 for predicting no change", "least_change_taken_as_resolved": "0.95 eV"}, "conduction offset": {"bar": "missed, with a mean error in a change of 0.70 eV, against a bar of 0.35 and 1.42 for predicting no change", "least_change_taken_as_resolved": "0.95 eV"}}}, "known_limit": "Our DFT code often warns that a k-mesh, which is shifted off Γ, lacks the crystal's symmetry. For 107 bulk crystals with that warning, the HSE06 gaps were within 0.1 eV of VASP's. Its effect on the slabs is untested.", "warnings": ["GeSb₂Te₄ is a small ordered cell, which stands for a crystal whose mixed atoms are usually disordered. Its gap and band edges may differ from a random one's by a few tenths of an eV.", "Nothing tests how far the two crystals would react in time, or whether this interface could be grown. Other faces, endings or oxygen contents can give very different values."], "caution": "Some of these results are doubtful; see the notes after them.", "substrate": {"formula": "GeSb2Te4", "space_group": "R-3m", "lattice_lengths_A": [4.26, 4.26, 41.25], "face": "(0001)", "cells_in_the_ending": 1, "outer_planes_before_relaxing": "Te, Sb at 1.7 Å", "on_the_relaxed_bare_face": "each element's outermost atom lies at a depth of 0.0 Å for Te, 1.7 Å for Sb and 5.4 Å for Ge", "hse06_gap_eV": 0.12, "r2scan_rvv10_gap_without_spin_orbit_coupling_eV": 0.31, "spin_orbit_coupling_included": true, "bare_ionisation_energy_eV": 4.57, "bare_electron_affinity_eV": 4.44}, "film": {"formula": "CaGeN2", "space_group": "I-42d", "lattice_lengths_A": [5.435, 5.435, 7.067], "face": "(110)", "cells_in_the_ending": 1, "outer_planes_before_relaxing": "N, CaGe at 0.3 Å, N at 0.6 Å, N at 1.9 Å", "on_the_relaxed_bare_face": "each element's outermost atom lies at a depth of 0.0 Å for N, 0.1 Å for Ca and 0.6 Å for Ge", "note": "The lattice lengths are the unstrained crystal's, and the bare levels the strained film's.", "hse06_gap_eV": 4.01, "r2scan_rvv10_gap_without_spin_orbit_coupling_eV": 3.28, "spin_orbit_coupling_included": true, "bare_ionisation_energy_eV": 5.02, "bare_electron_affinity_eV": 1.01}, "fit": "3 cells of CaGeN₂(110) on 5 of GeSb₂Te₄(0001), with [1-10] along [10-10], in 78.6 Å² and 190 atoms; the film is strained by +0.5% and −4.0% in the plane and +2.6% along its normal", "values": {"valence_offset_eV": -0.72, "conduction_offset_eV": 3.17, "work_of_separation_J_per_m2": 0.38, "shortest_distance_across_A": 3.19, "interface_dipole_eV": -0.26, "alignment": "straddling (type I), with the lower conduction edge in GeSb₂Te₄ and the higher valence edge in GeSb₂Te₄"}, "standard_errors": {}, "definitions": {"valence_offset_eV": "The film's valence edge less the substrate's.", "conduction_offset_eV": "The film's conduction edge less the substrate's.", "work_of_separation_J_per_m2": "The energy to part the interface into two relaxed slabs, with the film still strained.", "shortest_distance_across_A": "The shortest distance between an atom of the substrate and one of the film.", "interface_dipole_eV": "How far joining raises the film's levels against the substrate's, from where a common vacuum level puts them."}, "search": ["the learned potential PET-MAD, with D3's dispersion, relaxed 32 placings, and has a work of separation of 0.43 J/m² for this one", "GeSb₂Te₄ ends, before relaxing and in one cell of its face, in Te, Sb at 1.7 Å", "CaGeN₂ ends, before relaxing and in one cell of its face, in N, CaGe at 0.3 Å, N at 0.6 Å, N at 1.9 Å"], "other_endings": [], "bonding": "shortest distance across 3.19 Å (N–Te, the film's atom first); contacts within 1.17 times their covalent radii and 0.7 Å of both atoms' shortest: Ca–Te 3.8 per nm² at 3.21–3.42 Å", "structure": {"cell_A": [[0.0, 7.378, 0.0], [-10.65, -3.689, 0.0], [0.0, 0.0, 60.48]], "symbols": "Te Sb Te Ge Te Sb Te Te Sb Te Ge Te Sb Te Te Sb Te Ge Te Sb Te Te Sb Te Ge Te Sb Te Te Sb Te Ge Te Sb Te Te Sb Te Ge Te Sb Te Te Sb Te Ge Te Sb Te Te Sb Te Ge Te Sb Te Te Sb Te Ge Te Sb Te Te Sb Te Ge Te Sb Te N Ca Ge N N Ca Ge N N Ca Ge N N Ca Ge N N Ca Ge N N Ca Ge N N Ca Ge N N Ca Ge N N Ca Ge N N Ca Ge N N Ca Ge N N Ca Ge N N Ca Ge N N Ca Ge N N Ca Ge N N Ca Ge N N Ca Ge N N Ca Ge N N Ca Ge N N Ca Ge N N Ca Ge N N Ca Ge N N Ca Ge N N Ca Ge N N Ca Ge N N Ca Ge N N Ca Ge N N Ca Ge N N Ca Ge N N Ca Ge N", "substrate_atoms": 70, "positions_from_the_learned_potential_A": [[-8.52, 2.46, 7.37], [-6.38, 1.23, 9.07], [-8.52, 0.0, 11.08], [-8.52, 2.46, 12.74], [-6.39, 1.23, 14.43], [-6.39, 3.69, 16.44], [-8.52, 2.46, 18.14], [-6.39, 1.23, 21.09], [-8.52, 0.0, 22.79], [-8.52, 2.46, 24.8], [-6.39, 1.23, 26.49], [-6.4, 3.7, 28.16], [-8.56, 2.47, 30.12], [-6.37, 1.24, 31.76], [-4.26, 2.46, 7.37], [-2.12, 1.23, 9.07], [-4.26, 0.0, 11.08], [-4.26, 2.46, 12.74], [-2.13, 1.23, 14.43], [-2.13, 3.69, 16.44], [-4.26, 2.46, 18.14], [-2.13, 1.23, 21.09], [-4.26, 0.0, 22.79], [-4.26, 2.46, 24.8], [-2.13, 1.23, 26.49], [-2.11, 3.73, 28.15], [-4.19, 2.42, 30.2], [-2.16, 1.22, 31.96], [-6.39, -1.23, 7.37], [-4.25, 4.92, 9.07], [-6.39, 3.69, 11.08], [-6.39, -1.23, 12.74], [-4.26, 4.92, 14.43], [-4.26, -0.0, 16.44], [-6.39, -1.23, 18.14], [-4.26, 4.92, 21.09], [-6.39, 3.69, 22.79], [-6.39, -1.23, 24.8], [-4.26, 4.92, 26.49], [-4.26, 0.01, 28.18], [-6.38, -1.25, 30.08], [-4.27, 4.94, 31.85], [-10.65, -1.23, 7.37], [-8.51, -2.46, 9.07], [-10.65, -3.69, 11.08], [-10.65, -1.23, 12.74], [-8.52, -2.46, 14.43], [-8.52, -0.0, 16.44], [-10.65, -1.23, 18.14], [-8.52, -2.46, 21.09], [-10.65, -3.69, 22.79], [-10.65, -1.23, 24.8], [-8.52, -2.46, 26.49], [-8.54, -0.02, 28.17], [-0.0, 2.46, 30.17], [-8.51, -2.48, 31.83], [-2.13, 6.15, 7.37], [-10.64, 1.23, 9.07], [-2.13, 3.69, 11.08], [-2.13, 6.15, 12.74], [-0.0, 4.92, 14.43], [-0.0, 7.38, 16.44], [-2.13, 6.15, 18.14], [-0.0, 4.92, 21.09], [-2.13, 3.69, 22.79], [-2.13, 6.15, 24.8], [-0.0, 4.92, 26.49], [-10.65, 3.69, 28.12], [-2.15, 6.13, 30.17], [-0.01, 4.88, 31.88], [-6.13, 1.64, 53.11], [-1.19, 0.17, 53.0], [-1.69, 3.96, 52.48], [-2.29, 2.24, 52.4], [-4.2, 0.52, 51.01], [-10.31, -1.58, 50.82], [-3.2, 2.05, 50.77], [-4.19, 3.61, 50.53], [-2.39, 1.78, 49.13], [-1.36, 3.93, 48.79], [-1.44, 0.21, 48.85], [-5.97, 2.35, 48.53], [-4.18, 4.18, 47.18], [-3.09, 2.06, 46.87], [-10.31, -1.63, 46.87], [-4.18, -0.07, 46.55], [-5.95, 1.78, 45.21], [-1.32, 0.21, 44.9], [-1.44, 3.9, 44.9], [-2.41, 2.34, 44.59], [-4.18, 0.5, 43.24], [-10.19, -1.63, 42.93], [-3.21, 2.06, 42.93], [-4.18, 3.62, 42.61], [-2.4, 1.78, 41.27], [-1.32, 3.9, 40.95], [-1.44, 0.21, 40.96], [-5.96, 2.34, 40.64], [-4.18, 4.2, 39.3], [-3.13, 2.08, 39.02], [-10.32, -1.63, 38.97], [-4.17, -0.07, 38.71], [-5.94, 1.78, 37.31], [-1.41, 0.28, 36.98], [-1.43, 3.9, 37.05], [-2.42, 2.38, 36.8], [-4.02, 0.38, 35.45], [-10.07, -1.65, 34.71], [-3.45, 2.1, 35.33], [-4.37, 3.47, 34.74], [-9.68, -2.05, 53.11], [-4.74, 3.86, 53.0], [-5.24, 0.27, 52.48], [-5.84, -1.44, 52.4], [-7.75, 4.21, 51.01], [-3.21, 5.8, 50.82], [-6.75, -1.64, 50.77], [-7.74, -0.08, 50.53], [-5.94, -1.91, 49.13], [-4.91, 0.24, 48.79], [-4.99, 3.9, 48.85], [-9.52, -1.34, 48.53], [-7.73, 0.5, 47.18], [-6.64, -1.63, 46.87], [-3.21, 5.75, 46.87], [-7.73, 3.62, 46.55], [-9.5, -1.91, 45.21], [-4.86, 3.9, 44.9], [-4.99, 0.21, 44.9], [-5.96, -1.35, 44.59], [-7.73, 4.18, 43.24], [-3.09, 5.75, 42.93], [-6.76, -1.63, 42.93], [-7.73, -0.07, 42.61], [-5.95, -1.91, 41.27], [-4.86, 0.21, 40.95], [-4.99, 3.9, 40.96], [-9.51, -1.35, 40.64], [-7.74, 0.51, 39.3], [-6.67, -1.61, 39.02], [-3.21, 5.75, 38.97], [-7.72, 3.63, 38.7], [-9.53, -1.93, 37.3], [-4.96, 3.96, 36.99], [-4.97, 0.22, 37.05], [-5.96, -1.31, 36.81], [-7.59, 4.09, 35.46], [-2.94, 5.73, 34.76], [-7.01, -1.57, 35.36], [-7.92, -0.21, 34.75], [-2.58, 5.33, 53.11], [-8.29, 0.17, 53.0], [-8.78, 3.96, 52.48], [-9.39, 2.24, 52.4], [-0.65, 4.21, 51.01], [-6.76, 2.11, 50.82], [-10.3, 2.05, 50.77], [-0.64, -0.08, 50.53], [-9.49, 1.78, 49.13], [-8.46, 3.93, 48.79], [-8.54, 0.21, 48.85], [-2.42, 6.04, 48.53], [-0.63, 0.5, 47.18], [-10.19, 2.06, 46.87], [-6.76, 2.06, 46.87], [-0.63, 3.62, 46.55], [-2.4, 5.46, 45.21], [-8.41, 0.21, 44.9], [-8.54, 3.9, 44.9], [-9.51, 2.34, 44.59], [-0.63, 4.18, 43.24], [-6.64, 2.06, 42.93], [-10.31, 2.06, 42.93], [-0.63, -0.07, 42.61], [-9.5, 1.78, 41.27], [-8.41, 3.9, 40.95], [-8.54, 0.21, 40.96], [-2.41, 6.03, 40.64], [-0.64, 0.51, 39.3], [-10.23, 2.09, 39.03], [-6.76, 2.06, 38.97], [-0.62, 3.63, 38.7], [-2.4, 5.47, 37.3], [-8.58, 0.25, 37.0], [-8.53, 3.91, 37.06], [-9.51, 2.37, 36.81], [-0.48, 4.08, 35.45], [-6.53, 2.03, 34.83], [-10.54, 2.11, 35.34], [-0.78, -0.21, 34.71]], "relaxed_positions_A": [[-8.52, 2.46, 7.37], [-6.38, 1.23, 9.07], [-8.52, 0.0, 11.08], [-8.52, 2.46, 12.74], [-6.39, 1.23, 14.43], [-6.39, 3.69, 16.44], [-8.52, 2.46, 18.14], [-6.39, 1.23, 21.09], [-8.52, 0.0, 22.79], [-8.52, 2.46, 24.8], [-6.39, 1.23, 26.49], [-6.39, 3.69, 28.16], [-8.56, 2.47, 30.14], [-6.38, 1.23, 31.77], [-4.26, 2.46, 7.37], [-2.12, 1.23, 9.07], [-4.26, 0.0, 11.08], [-4.26, 2.46, 12.74], [-2.13, 1.23, 14.43], [-2.13, 3.69, 16.44], [-4.26, 2.46, 18.14], [-2.13, 1.23, 21.09], [-4.26, 0.0, 22.79], [-4.26, 2.46, 24.8], [-2.13, 1.23, 26.49], [-2.12, 3.72, 28.16], [-4.19, 2.42, 30.22], [-2.14, 1.23, 31.98], [-6.39, -1.23, 7.37], [-4.25, 4.92, 9.07], [-6.39, 3.69, 11.08], [-6.39, -1.23, 12.74], [-4.26, 4.92, 14.43], [-4.26, 0.0, 16.44], [-6.39, -1.23, 18.14], [-4.26, 4.92, 21.09], [-6.39, 3.69, 22.79], [-6.39, -1.23, 24.8], [-4.26, 4.92, 26.49], [-4.26, 0.01, 28.19], [-6.37, -1.26, 30.09], [-4.29, 4.92, 31.88], [-10.65, -1.23, 7.37], [-8.51, -2.46, 9.07], [-10.65, -3.69, 11.08], [-10.65, -1.23, 12.74], [-8.52, -2.46, 14.43], [-8.52, 0.0, 16.44], [-10.65, -1.23, 18.14], [-8.52, -2.46, 21.09], [-10.65, -3.69, 22.79], [-10.65, -1.23, 24.8], [-8.52, -2.46, 26.49], [-8.54, -0.01, 28.17], [0.0, 2.46, 30.19], [-8.52, -2.46, 31.85], [-2.13, 6.15, 7.37], [-10.64, 1.23, 9.07], [-2.13, 3.69, 11.08], [-2.13, 6.15, 12.74], [0.0, 4.92, 14.43], [0.0, 7.38, 16.44], [-2.13, 6.15, 18.14], [0.0, 4.92, 21.09], [-2.13, 3.69, 22.79], [-2.13, 6.15, 24.8], [0.0, 4.92, 26.49], [-10.66, 3.7, 28.15], [-2.15, 6.13, 30.21], [0.01, 4.91, 31.89], [-6.12, 1.65, 53.11], [-1.18, 0.18, 53.0], [-1.68, 3.97, 52.48], [-2.29, 2.26, 52.4], [-4.19, 0.53, 51.02], [-10.3, -1.56, 50.82], [-3.2, 2.07, 50.77], [-4.18, 3.62, 50.53], [-2.38, 1.8, 49.13], [-1.35, 3.94, 48.79], [-1.43, 0.22, 48.85], [-5.96, 2.37, 48.53], [-4.17, 4.2, 47.18], [-3.08, 2.07, 46.87], [-10.3, -1.62, 46.87], [-4.17, -0.06, 46.56], [-5.95, 1.79, 45.21], [-1.31, 0.23, 44.9], [-1.43, 3.92, 44.9], [-2.4, 2.36, 44.59], [-4.17, 0.51, 43.24], [-10.18, -1.62, 42.93], [-3.21, 2.07, 42.93], [-4.17, 3.63, 42.61], [-2.4, 1.79, 41.27], [-1.31, 3.92, 40.96], [-1.43, 0.23, 40.96], [-5.95, 2.36, 40.65], [-4.18, 4.21, 39.3], [-3.12, 2.09, 39.03], [-10.31, -1.62, 38.97], [-4.17, -0.05, 38.7], [-5.95, 1.79, 37.3], [-1.4, 0.29, 37.0], [-1.43, 3.92, 37.05], [-2.43, 2.38, 36.81], [-4.05, 0.4, 35.43], [-10.06, -1.64, 34.79], [-3.44, 2.11, 35.32], [-4.35, 3.5, 34.74], [-9.67, -2.04, 53.11], [-4.73, 3.87, 53.0], [-5.23, 0.28, 52.48], [-5.84, -1.43, 52.4], [-7.74, 4.22, 51.02], [-3.2, 5.81, 50.82], [-6.75, -1.62, 50.77], [-7.73, -0.06, 50.53], [-5.93, -1.89, 49.13], [-4.9, 0.25, 48.79], [-4.98, 3.91, 48.85], [-9.51, -1.32, 48.53], [-7.72, 0.51, 47.18], [-6.63, -1.62, 46.87], [-3.21, 5.76, 46.87], [-7.72, 3.63, 46.56], [-9.5, -1.9, 45.21], [-4.86, 3.92, 44.9], [-4.98, 0.23, 44.9], [-5.95, -1.33, 44.59], [-7.72, 4.2, 43.24], [-3.08, 5.76, 42.93], [-6.76, -1.62, 42.93], [-7.72, -0.06, 42.61], [-5.95, -1.9, 41.27], [-4.86, 0.23, 40.96], [-4.98, 3.92, 40.96], [-9.5, -1.33, 40.65], [-7.74, 0.52, 39.3], [-6.66, -1.6, 39.03], [-3.2, 5.76, 38.97], [-7.72, 3.64, 38.7], [-9.54, -1.92, 37.28], [-4.95, 3.98, 37.0], [-4.97, 0.23, 37.05], [-5.98, -1.31, 36.81], [-7.62, 4.1, 35.43], [-2.94, 5.74, 34.82], [-7.0, -1.56, 35.34], [-7.91, -0.18, 34.74], [-2.57, 5.34, 53.11], [-8.28, 0.18, 53.0], [-8.78, 3.97, 52.48], [-9.39, 2.26, 52.4], [-0.64, 4.22, 51.02], [-6.75, 2.12, 50.82], [-10.3, 2.07, 50.77], [-0.63, -0.06, 50.53], [-9.48, 1.8, 49.13], [-8.45, 3.94, 48.79], [-8.53, 0.22, 48.85], [-2.41, 6.06, 48.53], [-0.62, 0.51, 47.18], [-10.18, 2.07, 46.87], [-6.76, 2.07, 46.87], [-0.62, 3.63, 46.56], [-2.4, 5.48, 45.21], [-8.41, 0.23, 44.9], [-8.53, 3.92, 44.9], [-9.5, 2.36, 44.59], [-0.62, 4.2, 43.24], [-6.63, 2.07, 42.93], [-10.3, 2.07, 42.93], [-0.62, -0.06, 42.61], [-9.5, 1.79, 41.27], [-8.41, 3.92, 40.96], [-8.53, 0.23, 40.96], [-2.4, 6.04, 40.65], [-0.64, 0.52, 39.3], [-10.21, 2.1, 39.03], [-6.76, 2.07, 38.97], [-0.61, 3.64, 38.69], [-2.41, 5.47, 37.29], [-8.54, 0.27, 37.01], [-8.53, 3.92, 37.05], [-9.53, 2.38, 36.81], [-0.52, 4.1, 35.42], [-6.52, 2.05, 34.87], [-10.54, 2.12, 35.32], [-0.78, -0.18, 34.72]], "largest_force_eV_per_A": 0.062}, "notes_on_the_results": {"warnings": ["Spin–orbit coupling may close or invert GeSb₂Te₄'s gap, so its edges may be out by a few tenths of an eV.", "The comparison with measurements had no search of the whole zone, and took every spin–orbit shift from r²SCAN, so it doesn't test how the edges of GeSb₂Te₄ are found here."]}, "run_times": ["structure search with the learned potential PET-MAD and D3 (190 atoms): 291 s on 16 vCPUs (AMD EPYC).", "r²SCAN+rVV10 potentials and edges of a bulk crystal in our DFT code, 2 runs (7 to 8 atoms): 5 to 18 s each on 16 vCPUs (AMD EPYC, Intel Xeon).", "HSE06 band edges of a bulk crystal in our DFT code, 2 runs (7 to 8 atoms): 9 to 31 s each on 16 vCPUs (AMD EPYC, Intel Xeon).", "r²SCAN+rVV10 relaxation of a slab in our DFT code, 3 runs (70 to 190 atoms): 39 to 607 s each on 16 vCPUs (AMD EPYC).", "r²SCAN+rVV10 single point of a slab in our DFT code, 3 runs (70 to 190 atoms): 30 to 494 s each on 16 vCPUs (AMD EPYC, Intel Xeon).", "HSE06 band edges of GeSb₂Te₄, at listed points and over the zone, in our DFT code (7 atoms): 35 s on 16 vCPUs (Intel Xeon).", "HSE06 band edges of GeSb₂Te₄ over the zone, without and with spin–orbit coupling, each started from r²SCAN, in our DFT code (7 atoms): 131 s on 16 vCPUs (Intel Xeon).", "HSE06 band edges of CaGeN₂, at listed points and over the zone, in our DFT code (8 atoms): 17 s on 16 vCPUs (AMD EPYC)."]}